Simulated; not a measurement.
{"material": "P6₃/m Si₃N₄(0001) on P-3m1 SrMg₂As₂(0001)", "family": "junctions of semiconductors and insulators", "design": {"substrate": "SrMg2As2", "film": "Si3N4", "fit": 1}, "method": "One abrupt interface between two stoichiometric slabs in vacuum, at 0 K, with the film strained to the substrate. Indices are on the axes of each space group's standard setting. Each crystal was relaxed beforehand in r²SCAN+rVV10 in VASP. The learned potential PET-MAD ranked its faces and endings, and with D3 chose the arrangement, and but for magnetic metals and some other magnets set the film's thinning and inner displacements and each slab's far face, which DFT holds as they are. r²SCAN+rVV10 in our DFT code (PAW, 480 eV, dipole correction) relaxed up to 6 Å on each side of the interface, and the same atoms of each slab alone, for up to three pairs of endings. The values are those of the pair with the highest work of separation less the cost of its two cuts, which is the potential's less what the bare slabs gain in DFT. Band edges are those of the unstrained bulk crystals in HSE06, plus any spin–orbit shift from r²SCAN in VASP, lined up by the atoms' potentials in each slab's middle, and followed to the interface along any field there.", "check_against_measurements": {"summary": "The valence offsets were compared with published measurements on 103 pairs, whatever face was measured, and the conduction offsets on 40, many of them derived from measured gaps. They were 0.91 and 0.93 eV off (root mean square). Half of the valence offsets were within 0.38 eV, but 19 missed by over 1 eV, and the worst by 3.9 eV. Sorted afterwards, those with a face that is said to be made neutral by a partly filled plane, or with a warning of a field, did no better than predicting no change, and those with a gap of over 6 eV were about 1.2 eV off. The work and the dipole are unchecked. About a fifth of the library was added after this comparison: most of its magnets, ordered alloys and semimetals, every crystal of over 24 atoms, and those with Pr, Nd or a noble gas.", "properties": {"valence offset": {"bar": "missed, with a mean error in a change of 0.92 eV, against a bar of 0.35 and 1.76 for predicting no change", "least_change_taken_as_resolved": "0.95 eV"}, "conduction offset": {"bar": "missed, with a mean error in a change of 0.70 eV, against a bar of 0.35 and 1.42 for predicting no change", "least_change_taken_as_resolved": "0.95 eV"}}}, "warnings": ["Nothing tests how far the two crystals would react in time, or whether this interface could be grown. Other faces, endings or oxygen contents can give very different values."], "substrate": {"formula": "SrMg2As2", "space_group": "P-3m1", "lattice_lengths_A": [4.402, 4.402, 7.389], "face": "(0001)", "cells_in_the_ending": 1, "outer_planes_before_relaxing": "Mg, As at 0.8 Å, Sr at 2.7 Å", "on_the_relaxed_bare_face": "each element's outermost atom lies at a depth of 0.0 Å for Mg, 0.6 Å for As and 2.6 Å for Sr", "hse06_gap_eV": 1.86, "r2scan_rvv10_gap_without_spin_orbit_coupling_eV": 1.7, "spin_orbit_coupling_included": true, "bare_ionisation_energy_eV": 4.19, "bare_electron_affinity_eV": 2.33}, "film": {"formula": "Si3N4", "space_group": "P6_3/m", "lattice_lengths_A": [7.597, 7.597, 2.903], "face": "(0001)", "cells_in_the_ending": 1, "outer_planes_before_relaxing": "Si₃N₄, Si₃N₄ at 1.5 Å, Si₃N₄ at 2.9 Å", "on_the_relaxed_bare_face": "each element's outermost atom lies at a depth of 0.0 Å for N and 0.5 Å for Si", "note": "The lattice lengths are the unstrained crystal's, and the bare levels the strained film's.", "hse06_gap_eV": 5.79, "r2scan_rvv10_gap_without_spin_orbit_coupling_eV": 4.97, "spin_orbit_coupling_included": false, "bare_ionisation_energy_eV": 6.84, "bare_electron_affinity_eV": 1.05}, "fit": "1 cell of Si₃N₄(0001) on 3 of SrMg₂As₂(0001), with [2-1-10] along [1-100], in 50.3 Å² and 136 atoms; the film is strained by +0.4% and +0.4% in the plane and +0.0% along its normal", "values": {"valence_offset_eV": -0.55, "conduction_offset_eV": 3.38, "work_of_separation_J_per_m2": 2.49, "shortest_distance_across_A": 2.11, "interface_dipole_eV": 2.1, "alignment": "straddling (type I), with the lower conduction edge in SrMg₂As₂ and the higher valence edge in SrMg₂As₂"}, "standard_errors": {}, "definitions": {"valence_offset_eV": "The film's valence edge less the substrate's.", "conduction_offset_eV": "The film's conduction edge less the substrate's.", "work_of_separation_J_per_m2": "The energy to part the interface into two relaxed slabs, with the film still strained.", "shortest_distance_across_A": "The shortest distance between an atom of the substrate and one of the film.", "interface_dipole_eV": "How far joining raises the film's levels against the substrate's, from where a common vacuum level puts them."}, "search": ["the learned potential PET-MAD, with D3's dispersion, relaxed 32 placings, and has a work of separation of 2.52 J/m² for this one", "SrMg₂As₂ ends, before relaxing and in one cell of its face, in Mg, As at 0.8 Å, Sr at 2.7 Å", "Si₃N₄ ends, before relaxing and in one cell of its face, in Si₃N₄, Si₃N₄ at 1.5 Å, Si₃N₄ at 2.9 Å"], "other_endings": [], "bonding": "shortest distance across 2.11 Å (N–Mg, the film's atom first); contacts within 1.17 times their covalent radii and 0.7 Å of both atoms' shortest: N–Mg 9.9 per nm² at 2.11–2.26 Å, Si–As 6.0 per nm² at 2.43 Å, Si–Mg 6.0 per nm² at 2.80 Å", "structure": {"cell_A": [[0.0, 7.624, 0.0], [-6.603, -3.812, 0.0], [0.0, 0.0, 53.76]], "symbols": "Mg As Sr As Mg Mg As Sr As Mg Mg As Sr As Mg Mg As Sr As Mg Mg As Sr As Mg Mg As Sr As Mg Mg As Sr As Mg Mg As Sr As Mg Mg As Sr As Mg Si Si Si N N N N Si Si Si N N N N Si Si Si N N N N Si Si Si N N N N Si Si Si N N N N Si Si Si N N N N Si Si Si N N N N Si Si Si N N N N Si Si Si N N N N Si Si Si N N N N Si Si Si N N N N Si Si Si N N N N Si Si Si N N N N", "substrate_atoms": 45, "positions_from_the_learned_potential_A": [[-2.21, 1.27, 7.41], [-4.4, 2.54, 8.0], [-4.4, 0.0, 10.01], [-2.2, 1.27, 11.93], [-4.4, 2.54, 12.73], [-2.2, 1.27, 14.63], [-4.4, 2.54, 15.44], [-4.4, 0.0, 17.38], [-2.2, 1.27, 19.32], [-4.4, 2.54, 20.12], [-2.2, 1.27, 22.02], [-4.4, 2.54, 22.8], [-4.51, 0.09, 24.74], [-2.19, 1.25, 26.63], [-4.4, 2.54, 27.95], [-4.41, -2.54, 7.41], [-0.0, 2.54, 8.0], [-6.6, -3.81, 10.01], [-4.4, -2.54, 11.93], [-6.6, -1.27, 12.73], [-4.4, -2.54, 14.63], [-6.6, -1.27, 15.44], [0.0, 0.0, 17.38], [-4.4, -2.54, 19.32], [-6.6, -1.27, 20.12], [-4.4, -2.54, 22.02], [-0.0, 2.54, 22.83], [-6.47, 3.86, 24.74], [-4.4, -2.53, 26.63], [-6.6, -1.27, 27.68], [-0.0, 5.09, 7.41], [-2.2, -1.27, 8.0], [-2.2, 3.82, 10.01], [-6.6, 1.27, 11.93], [-2.2, 6.35, 12.73], [-6.6, 1.27, 14.63], [-2.2, 6.35, 15.44], [-2.2, 3.81, 17.38], [-6.6, 1.27, 19.32], [-2.2, 6.35, 20.12], [-6.6, 1.27, 22.02], [-2.2, 6.35, 22.89], [-2.23, 3.67, 24.74], [-0.02, 5.08, 26.63], [-2.2, 6.35, 26.53], [-3.0, 4.87, 45.88], [-3.08, 0.16, 45.88], [-0.52, 6.4, 45.89], [-2.2, 6.35, 46.35], [-2.2, 3.52, 46.16], [-4.66, 0.15, 46.16], [-6.35, 3.96, 46.16], [-5.59, 0.12, 44.76], [-5.9, -2.85, 44.76], [-1.71, 2.72, 44.76], [-6.6, -1.27, 44.71], [-0.07, 5.31, 44.66], [-4.17, 5.03, 44.66], [-2.37, 1.09, 44.66], [-3.23, 4.94, 43.19], [-2.91, 0.32, 43.19], [-0.46, 6.17, 43.19], [-2.2, 6.35, 43.25], [-2.24, 3.51, 43.24], [-4.64, 0.18, 43.24], [-6.32, 3.92, 43.24], [-5.57, 0.11, 41.78], [-5.92, -2.87, 41.78], [-1.72, 2.75, 41.78], [-6.6, -1.27, 41.78], [-6.59, 1.51, 41.77], [-4.19, 4.95, 41.77], [-2.42, 1.15, 41.77], [-3.24, 4.97, 40.33], [-2.88, 0.32, 40.33], [-0.48, 6.14, 40.33], [-2.2, 6.35, 40.33], [-2.22, 3.56, 40.33], [-4.6, 0.14, 40.33], [-6.38, 3.91, 40.33], [-5.56, 0.11, 38.88], [-5.93, -2.87, 38.88], [-1.72, 2.75, 38.88], [-0.0, 2.54, 38.88], [-6.58, 1.51, 38.88], [-4.2, 4.94, 38.87], [-2.43, 1.16, 38.88], [-3.24, 4.97, 37.42], [-2.88, 0.32, 37.42], [-0.48, 6.14, 37.43], [-2.2, 6.35, 37.42], [-2.22, 3.56, 37.42], [-4.6, 0.14, 37.43], [-6.38, 3.91, 37.42], [-5.56, 0.11, 35.97], [-5.93, -2.87, 35.97], [-1.72, 2.75, 35.97], [-0.0, 2.54, 35.97], [-6.58, 1.51, 35.97], [-4.2, 4.94, 35.97], [-2.43, 1.16, 35.97], [-3.24, 4.97, 34.52], [-2.88, 0.32, 34.52], [-0.48, 6.14, 34.52], [-2.2, 6.35, 34.52], [-2.22, 3.56, 34.52], [-4.6, 0.14, 34.52], [-6.38, 3.91, 34.52], [-5.56, 0.11, 33.07], [-5.92, -2.87, 33.07], [-1.72, 2.75, 33.07], [-0.0, 2.54, 33.02], [-6.59, 1.51, 33.09], [-4.2, 4.94, 33.09], [-2.42, 1.16, 33.09], [-3.24, 4.97, 31.64], [-2.87, 0.32, 31.64], [-0.49, 6.13, 31.64], [-2.2, 6.35, 31.64], [-2.24, 3.55, 31.63], [-4.61, 0.16, 31.63], [-6.36, 3.91, 31.63], [-5.51, 0.14, 30.13], [-5.92, -2.93, 30.13], [-1.78, 2.77, 30.13], [-0.0, 2.54, 29.86], [-0.11, 5.21, 30.23], [-4.24, 5.11, 30.23], [-2.27, 1.11, 30.23], [-3.29, 4.97, 28.78], [-2.86, 0.35, 28.78], [-0.46, 6.1, 28.78], [-2.2, 6.35, 28.68], [-2.53, 3.48, 28.79], [-4.53, 0.45, 28.79], [-6.15, 3.69, 28.79]], "relaxed_positions_A": [[-2.21, 1.27, 7.41], [-4.4, 2.54, 8.0], [-4.4, 0.0, 10.01], [-2.2, 1.27, 11.93], [-4.4, 2.54, 12.73], [-2.2, 1.27, 14.63], [-4.4, 2.54, 15.44], [-4.4, 0.0, 17.38], [-2.2, 1.27, 19.32], [-4.4, 2.54, 20.12], [-2.2, 1.27, 22.02], [-4.4, 2.54, 22.8], [-4.5, 0.09, 24.75], [-2.19, 1.26, 26.64], [-4.4, 2.54, 27.97], [-4.41, -2.54, 7.41], [-0.0, 2.54, 8.0], [-6.6, -3.81, 10.01], [-4.4, -2.54, 11.93], [-6.6, -1.27, 12.73], [-4.4, -2.54, 14.63], [-6.6, -1.27, 15.44], [0.0, 0.0, 17.38], [-4.4, -2.54, 19.32], [-6.6, -1.27, 20.12], [-4.4, -2.54, 22.02], [-0.0, 2.54, 22.82], [-6.48, 3.85, 24.75], [-4.4, -2.53, 26.63], [-6.6, -1.27, 27.7], [-0.0, 5.09, 7.41], [-2.2, -1.27, 8.0], [-2.2, 3.82, 10.01], [-6.6, 1.27, 11.93], [-2.2, 6.35, 12.73], [-6.6, 1.27, 14.63], [-2.2, 6.35, 15.44], [-2.2, 3.81, 17.38], [-6.6, 1.27, 19.32], [-2.2, 6.35, 20.12], [-6.6, 1.27, 22.02], [-2.2, 6.35, 22.87], [-2.23, 3.68, 24.75], [-0.01, 5.08, 26.63], [-2.2, 6.35, 26.57], [-3.0, 4.87, 45.92], [-3.08, 0.16, 45.92], [-0.52, 6.4, 45.92], [-2.2, 6.35, 46.38], [-2.2, 3.52, 46.19], [-4.66, 0.15, 46.19], [-6.35, 3.96, 46.19], [-5.59, 0.12, 44.79], [-5.9, -2.85, 44.79], [-1.72, 2.72, 44.79], [-6.6, -1.27, 44.74], [-0.07, 5.31, 44.69], [-4.17, 5.03, 44.69], [-2.37, 1.09, 44.69], [-3.23, 4.94, 43.22], [-2.92, 0.32, 43.22], [-0.46, 6.17, 43.22], [-2.2, 6.35, 43.28], [-2.24, 3.51, 43.27], [-4.64, 0.18, 43.27], [-6.33, 3.92, 43.27], [-5.57, 0.11, 41.81], [-5.92, -2.86, 41.81], [-1.72, 2.75, 41.81], [-6.6, -1.27, 41.81], [-6.6, 1.51, 41.8], [-4.19, 4.95, 41.8], [-2.42, 1.15, 41.8], [-3.25, 4.97, 40.36], [-2.88, 0.32, 40.36], [-0.48, 6.14, 40.36], [-2.2, 6.35, 40.36], [-2.22, 3.57, 40.36], [-4.61, 0.14, 40.36], [-6.38, 3.91, 40.36], [-5.56, 0.11, 38.91], [-5.93, -2.87, 38.91], [-1.72, 2.75, 38.91], [-0.0, 2.54, 38.91], [-6.58, 1.52, 38.91], [-4.2, 4.94, 38.91], [-2.43, 1.16, 38.91], [-3.25, 4.97, 37.45], [-2.88, 0.32, 37.46], [-0.48, 6.14, 37.46], [-2.2, 6.35, 37.46], [-2.22, 3.57, 37.45], [-4.61, 0.14, 37.46], [-6.38, 3.91, 37.46], [-5.56, 0.11, 36.01], [-5.93, -2.87, 36.0], [-1.72, 2.75, 36.0], [-0.0, 2.54, 36.01], [-6.58, 1.52, 36.01], [-4.2, 4.94, 36.0], [-2.43, 1.16, 36.0], [-3.25, 4.97, 34.55], [-2.88, 0.32, 34.55], [-0.48, 6.14, 34.55], [-2.2, 6.35, 34.55], [-2.22, 3.57, 34.55], [-4.61, 0.14, 34.55], [-6.38, 3.91, 34.55], [-5.56, 0.12, 33.1], [-5.92, -2.87, 33.1], [-1.73, 2.75, 33.1], [-0.0, 2.54, 33.04], [-6.59, 1.51, 33.11], [-4.2, 4.94, 33.11], [-2.42, 1.16, 33.11], [-3.24, 4.97, 31.66], [-2.87, 0.32, 31.66], [-0.49, 6.14, 31.66], [-2.2, 6.35, 31.65], [-2.24, 3.55, 31.65], [-4.61, 0.16, 31.65], [-6.36, 3.91, 31.65], [-5.51, 0.15, 30.15], [-5.92, -2.93, 30.15], [-1.78, 2.77, 30.15], [-0.0, 2.54, 29.88], [-0.1, 5.22, 30.24], [-4.23, 5.09, 30.24], [-2.28, 1.11, 30.24], [-3.28, 4.97, 28.79], [-2.86, 0.36, 28.79], [-0.46, 6.1, 28.79], [-2.2, 6.35, 28.68], [-2.53, 3.48, 28.81], [-4.53, 0.45, 28.81], [-6.15, 3.69, 28.81]], "largest_force_eV_per_A": 0.044}, "run_times": ["structure search with the learned potential PET-MAD and D3 (136 atoms): 425 s on 16 vCPUs (AMD EPYC).", "r²SCAN+rVV10 potentials and edges of a bulk crystal in our DFT code, 2 runs (5 to 14 atoms): 5 to 7 s each on 16 vCPUs (AMD EPYC).", "HSE06 band edges of a bulk crystal in our DFT code, 2 runs (5 to 14 atoms): 12 s each on 16 vCPUs (AMD EPYC).", "r²SCAN+rVV10 relaxation of a slab in our DFT code, 3 runs (45 to 136 atoms): 33 to 494 s each on 16 vCPUs (AMD EPYC, Intel Xeon).", "r²SCAN+rVV10 single point of a slab in our DFT code, 3 runs (45 to 136 atoms): 32 to 169 s each on 16 vCPUs (AMD EPYC)."]}